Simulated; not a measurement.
{"formula": "Ti3Rh3Ge2Si", "space_group": "P-62m", "property": "plasma frequency and Fermi velocity", "method": {"name": "r²SCAN", "program": "The DFT code and BoltzTraP2 26.3.1", "known_error": "In our tests on 28 metals, its plasma frequencies missed the measured ones by 13% in the median and were mostly too high, most of all in the magnets Fe and FeSn, at 1.7 and 2.6 times the measured."}, "notes": ["BoltzTraP2 interpolated the bands from 351 irreducible k-points. The sums over the Fermi surface are at 300 K, without spin–orbit coupling. The plasma frequency is Drude's, unscreened. All electrons are taken to have one mean free path λ, which isn't calculated. Correlations that make electrons heavier are left out."], "values": {"plasma_frequency_eV": 2.46, "rms_fermi_velocity_1e5_m_per_s": 1.82, "resistivity_times_mean_free_path_1e-16_ohm_m2": 16.5, "lowest_plasma_frequency_eV": 2.0, "highest_plasma_frequency_eV": 3.2, "resistivity_times_mean_free_path_along_best_axis_1e-16_ohm_m2": 11.1, "resistivity_times_mean_free_path_along_worst_axis_1e-16_ohm_m2": 21.6}, "structure": {"cell": {"a": 6.415, "c": 3.723}, "sites": [["Ti", "3f", 0.4202, 0, 0], ["Rh", "3g", 0.7541, 0, 0.5], ["Ge", "2d", "1/3", "2/3", 0.5], ["Si", "1a", 0, 0, 0]], "relaxed_in": "r²SCAN", "starting_structure": "a guess, made by putting other elements into another crystal's structure, and relaxing or resizing it with learned potentials"}, "ground_state": {"method": "r²SCAN", "program": "dft", "energy_above_hull_meV_per_atom": 5, "magnetic_order": "none"}, "notes_on_the_results": {"notes": ["The plasma frequency is 2.00 eV in the ab plane and 3.20 along c, with a root mean square of 2.46. On their own k-mesh, these sums have 1.04 states per eV and atom at the Fermi level.", "The resistivity times λ is 21.6 × 10⁻¹⁶ Ω m² in the ab plane and 11.1 along c, with a harmonic mean of 16.5."]}, "run_times": {"this_property": ["r²SCAN single point with band energies, 2 runs (9 atoms, 396 k-points): 17 s (bands at 70 k-points) and 22 s (bands at 140 k-points) on 4 vCPUs (AMD EPYC).", "r²SCAN single point with band energies, 3 runs (9 atoms, 396 k-points): from 14 s (bands at 351 k-points) to 18 s (bands at 320 k-points) on 16 vCPUs (AMD EPYC), summing to 48 s.", "BoltzTraP2, band interpolation and Boltzmann transport, 3 runs (9 atoms, 7 bands): from 4 s (140 irreducible k-points) to 7 s (351 irreducible k-points) on 4 vCPUs (AMD EPYC), summing to 16 s.", "Together these used 16 vCPU-minutes."]}}